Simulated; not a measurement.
{"material": "Fd-3m LiGa(100) on P6₃/mmc MoTe₂(0001)", "family": "metals on semiconductors and insulators", "design": {"substrate": "MoTe2", "film": "LiGa", "fit": 1}, "method": "One abrupt interface between two stoichiometric slabs in vacuum, at 0 K, with the film strained to the substrate. Indices are on the axes of each space group's standard setting. Each crystal was relaxed beforehand in r²SCAN+rVV10 in VASP. The learned potential PET-MAD ranked its faces and endings, and with D3 chose the arrangement, and but for magnetic metals and some other magnets set the film's thinning and inner displacements and each slab's far face, which DFT holds as they are. r²SCAN+rVV10 in our DFT code (PAW, 480 eV, dipole correction) relaxed up to 6 Å on each side of the interface, and the same atoms of each slab alone, for up to three pairs of endings. The values are those of the pair with the highest work of separation less the cost of its two cuts, which is the potential's less what the bare slabs gain in DFT. Band edges are those of the unstrained bulk crystals in HSE06, plus any spin–orbit shift from r²SCAN in VASP, lined up by the atoms' potentials in each slab's middle, and followed to the interface along any field there.", "check_against_measurements": {"summary": "The barriers were compared with published measurements on 249 pairs, whatever face was measured and with a pair's two barriers related by its measured gap, and were 0.45 eV off for electrons and 0.53 for holes (root mean square), with the largest misses on wide gaps. Their differences between two substrates under one metal beat predicting none, though for electrons only narrowly without the gaps of over 5 eV, but those between two metals on one substrate didn't: they were 0.44 eV off against 0.38, though 70% of those measured at 0.2 eV or more had the right sign. The works were compared with those of 62 pairs, mostly from liquid drops on ceramics or glass and then raised by 28% (the median by which the solid metals' calculated surface energies exceed their liquids' measured surface tensions), and were 0.76 J/m² too high on average, most of all on nitrides, SiC and diamond, and their differences were worse than predicting none (1.04 against 0.54 J/m²). The dipole is unchecked. Where two metals' barriers were calculated to differ by 0.65 eV or more, the measured difference was typically a third of that, so a ranking of metals is the calculation's, and may not hold in real contacts. The 25 electron barriers that were calculated at 0.6 eV or less, with 1.5 eV or more for holes, were 0.5 eV too low on average. About a fifth of the library was added after this comparison: most of its magnets, ordered alloys and semimetals, every crystal of over 24 atoms, and those with Pr, Nd or a noble gas. Eleven electron barriers with those metals, seven of them Cr's, were then 0.77 eV off, or 0.43 without Cr on BN, which was 2.2 eV too low. Three more were stopped unfinished.", "properties": {"electron barrier": {"bar": "missed, with an error in a change of substrate of 0.63 eV, against a bar of 0.40 and 1.31 for predicting no change", "least_change_taken_as_resolved": "0.65 eV"}, "hole barrier": {"bar": "missed, with an error in a change of substrate of 0.80 eV, against a bar of 0.40 and 1.71 for predicting no change", "least_change_taken_as_resolved": "0.8 eV"}}, "failed": {"a barrier's change between two metals on one substrate": "an error of 0.44 eV, against a bar of 0.40 and 0.38 for predicting no change", "work of separation": "an error in a change of 1.04 J/m², against a bar of 0.45 and 0.54 for predicting no change"}}, "known_limit": "Against measurements of liquid metals on crystals with a gap, this method's works of separation did worse than predicting no change. They are those of ideal, clean faces, and can be many times the measured ones, above all on diamond, SiC and nitrides.", "warnings": ["Nothing tests how far the two crystals would react in time, or whether this interface could be grown. Other faces, endings or oxygen contents can give very different values."], "substrate": {"formula": "MoTe2", "space_group": "P6_3/mmc", "lattice_lengths_A": [3.546, 3.546, 14.239], "face": "(0001)", "cells_in_the_ending": 1, "outer_planes_before_relaxing": "Te, Mo at 1.8 Å", "on_the_relaxed_bare_face": "each element's outermost atom lies at a depth of 0.0 Å for Te and 1.8 Å for Mo", "hse06_gap_eV": 1.21, "r2scan_rvv10_gap_without_spin_orbit_coupling_eV": 0.9, "spin_orbit_coupling_included": true, "bare_ionisation_energy_eV": 5.14, "bare_electron_affinity_eV": 3.93}, "film": {"formula": "LiGa", "space_group": "Fd-3m", "lattice_lengths_A": [6.139, 6.139, 6.139], "face": "(100)", "cells_in_the_ending": 1, "outer_planes_before_relaxing": "LiGa, LiGa at 1.5 Å", "on_the_relaxed_bare_face": "each element's outermost atom lies at a depth of 0.0 Å for Li and 0.5 Å for Ga", "note": "The lattice lengths are the unstrained crystal's, and the bare levels the strained film's.", "bare_work_function_eV": 3.73}, "fit": "3 cells of LiGa(100) on 5 of MoTe₂(0001), with [001] along [1-100], in 54.4 Å² and 108 atoms; the film is strained by +0.0% and −3.7% in the plane and +1.9% along its normal", "values": {"electron_barrier_eV": 0.31, "hole_barrier_eV": 0.89, "work_of_separation_J_per_m2": 0.47, "shortest_distance_across_A": 2.76, "interface_dipole_eV": -0.51}, "standard_errors": {}, "definitions": {"electron_barrier_eV": "The substrate's conduction edge less the Fermi level.", "hole_barrier_eV": "The Fermi level less the substrate's valence edge.", "work_of_separation_J_per_m2": "The energy to part the interface into two relaxed slabs, with the film still strained.", "shortest_distance_across_A": "The shortest distance between an atom of the substrate and one of the film.", "interface_dipole_eV": "How far joining raises the film's levels against the substrate's, from where a common vacuum level puts them."}, "search": ["the learned potential PET-MAD, with D3's dispersion, relaxed 32 placings, and has a work of separation of 0.57 J/m² for this one", "MoTe₂ ends, before relaxing and in one cell of its face, in Te, Mo at 1.8 Å", "LiGa ends, before relaxing and in one cell of its face, in LiGa, LiGa at 1.5 Å"], "other_endings": [], "bonding": "shortest distance across 2.76 Å (Li–Te, the film's atom first); contacts within 1.17 times their covalent radii and 0.7 Å of both atoms' shortest: Li–Te 5.5 per nm² at 2.76–2.89 Å", "structure": {"cell_A": [[0.0, 6.142, 0.0], [-8.865, -3.071, 0.0], [0.0, 0.0, 53.76]], "symbols": "Te Mo Te Te Mo Te Te Mo Te Te Mo Te Te Mo Te Te Mo Te Te Mo Te Te Mo Te Te Mo Te Te Mo Te Te Mo Te Te Mo Te Te Mo Te Te Mo Te Te Mo Te Te Mo Te Te Mo Te Te Mo Te Te Mo Te Te Mo Te Li Ga Li Ga Li Ga Li Ga Li Ga Li Ga Li Ga Li Ga Li Ga Li Ga Li Ga Li Ga Li Ga Li Ga Li Ga Li Ga Li Ga Li Ga Li Ga Li Ga Li Ga Li Ga Li Ga Li Ga", "substrate_atoms": 60, "positions_from_the_learned_potential_A": [[-5.32, 1.02, 7.21], [-7.1, 2.05, 9.0], [-5.32, 1.02, 10.8], [-7.09, 2.05, 14.27], [-5.32, 1.02, 16.07], [-7.09, 2.05, 17.86], [-5.32, 1.02, 21.39], [-7.09, 2.05, 23.19], [-5.32, 1.02, 24.98], [-7.07, 2.03, 28.47], [-5.31, 1.01, 30.28], [-7.07, 2.04, 32.06], [-1.78, 1.02, 7.21], [-3.55, 2.05, 9.0], [-1.78, 1.02, 10.8], [-3.55, 2.05, 14.27], [-1.77, 1.02, 16.07], [-3.55, 2.05, 17.86], [-1.77, 1.02, 21.39], [-3.55, 2.05, 23.19], [-1.77, 1.02, 24.98], [-3.53, 2.05, 28.49], [-1.74, 1.02, 30.27], [-3.53, 2.03, 32.04], [-3.55, 4.09, 7.21], [-5.33, -1.02, 9.0], [-3.55, 4.09, 10.8], [-5.32, -1.02, 14.27], [-3.55, 4.09, 16.07], [-5.32, -1.02, 17.86], [-3.55, 4.09, 21.39], [-5.32, -1.02, 23.19], [-3.55, 4.09, 24.98], [-5.3, -1.03, 28.48], [-3.52, 4.09, 30.28], [-5.31, -1.04, 32.05], [-7.1, -2.05, 7.21], [-0.01, 2.05, 9.0], [-7.1, -2.05, 10.8], [0.0, 2.05, 14.27], [-7.09, -2.05, 16.07], [0.0, 2.05, 17.86], [-7.09, -2.05, 21.39], [0.0, 2.05, 23.19], [-7.09, -2.05, 24.98], [-8.85, -1.04, 28.46], [-7.09, -2.07, 30.27], [-8.85, -1.02, 32.05], [-0.0, 4.09, 7.21], [-1.78, 5.12, 9.0], [-0.01, 4.09, 10.8], [-1.77, 5.12, 14.27], [0.0, 4.09, 16.07], [-1.77, 5.12, 17.86], [0.0, 4.09, 21.39], [-1.77, 5.12, 23.19], [0.0, 4.09, 24.98], [-1.75, 5.11, 28.48], [-8.84, 1.01, 30.26], [-1.75, 5.12, 32.05], [-4.87, 4.01, 46.55], [-1.91, 4.02, 46.09], [-3.39, -0.59, 44.53], [-3.39, 2.48, 44.56], [-1.91, 4.01, 42.96], [-4.87, 4.02, 42.91], [-3.4, 2.48, 41.36], [-3.39, -0.59, 41.34], [-4.86, 4.01, 39.79], [-1.92, 4.02, 39.78], [-3.39, -0.56, 38.23], [-3.38, 2.48, 38.19], [-1.96, 4.09, 36.62], [-4.86, 4.05, 36.59], [-3.41, 2.48, 34.74], [-3.46, -0.5, 35.07], [-1.92, 0.94, 46.55], [-7.82, -2.13, 46.09], [-0.43, 2.48, 44.53], [-0.44, 5.55, 44.56], [-7.82, -2.13, 42.96], [-1.92, 0.95, 42.91], [-0.44, 5.55, 41.36], [-0.44, 2.48, 41.34], [-1.91, 0.95, 39.8], [-7.83, -2.12, 39.79], [-0.44, 2.5, 38.22], [-0.43, 5.55, 38.21], [-7.85, -2.11, 36.57], [-1.9, 0.91, 36.57], [-0.49, 5.48, 34.62], [-0.54, 2.57, 35.12], [-7.83, 0.94, 46.55], [-4.87, 0.95, 46.09], [-6.34, 2.48, 44.53], [-6.35, -0.59, 44.56], [-4.87, 0.94, 42.96], [-7.83, 0.95, 42.91], [-6.35, -0.59, 41.36], [-6.35, 2.48, 41.34], [-7.83, 0.95, 39.8], [-4.87, 0.95, 39.78], [-6.37, 2.5, 38.23], [-6.36, -0.6, 38.22], [-4.91, 0.94, 36.66], [-7.81, 0.95, 36.56], [-6.3, -0.6, 34.65], [-6.32, 2.48, 35.12]], "relaxed_positions_A": [[-5.32, 1.02, 7.21], [-7.1, 2.05, 9.0], [-5.32, 1.02, 10.8], [-7.09, 2.05, 14.27], [-5.32, 1.02, 16.07], [-7.09, 2.05, 17.86], [-5.32, 1.02, 21.39], [-7.09, 2.05, 23.19], [-5.32, 1.02, 24.98], [-7.08, 2.03, 28.42], [-5.33, 1.02, 30.25], [-7.1, 2.04, 32.03], [-1.78, 1.02, 7.21], [-3.55, 2.05, 9.0], [-1.78, 1.02, 10.8], [-3.55, 2.05, 14.27], [-1.77, 1.02, 16.07], [-3.55, 2.05, 17.86], [-1.77, 1.02, 21.39], [-3.55, 2.05, 23.19], [-1.77, 1.02, 24.98], [-3.54, 2.05, 28.46], [-1.74, 1.02, 30.23], [-3.53, 2.03, 32.02], [-3.55, 4.09, 7.21], [-5.33, -1.02, 9.0], [-3.55, 4.09, 10.8], [-5.32, -1.02, 14.27], [-3.55, 4.09, 16.07], [-5.32, -1.02, 17.86], [-3.55, 4.09, 21.39], [-5.32, -1.02, 23.19], [-3.55, 4.09, 24.98], [-5.31, -1.03, 28.45], [-3.53, 4.1, 30.25], [-5.33, -1.03, 32.03], [-7.1, -2.05, 7.21], [-0.01, 2.05, 9.0], [-7.1, -2.05, 10.8], [0.0, 2.05, 14.27], [-7.09, -2.05, 16.07], [0.0, 2.05, 17.86], [-7.09, -2.05, 21.39], [0.0, 2.05, 23.19], [-7.09, -2.05, 24.98], [-8.85, -1.04, 28.42], [-7.1, -2.07, 30.22], [-8.85, -1.02, 32.02], [-0.0, 4.09, 7.21], [-1.78, 5.12, 9.0], [-0.01, 4.09, 10.8], [-1.77, 5.12, 14.27], [0.0, 4.09, 16.07], [-1.77, 5.12, 17.86], [0.0, 4.09, 21.39], [-1.77, 5.12, 23.19], [0.0, 4.09, 24.98], [-1.77, 5.11, 28.44], [-8.85, 1.0, 30.2], [-1.74, 5.12, 32.02], [-4.88, 4.03, 46.69], [-1.92, 4.03, 46.24], [-3.4, -0.57, 44.67], [-3.4, 2.5, 44.7], [-1.92, 4.03, 43.11], [-4.88, 4.03, 43.05], [-3.4, 2.5, 41.5], [-3.4, -0.57, 41.48], [-4.88, 4.03, 39.88], [-1.92, 4.03, 39.86], [-3.4, -0.56, 38.25], [-3.39, 2.49, 38.26], [-1.95, 4.09, 36.67], [-4.87, 4.06, 36.65], [-3.43, 2.48, 34.74], [-3.43, -0.56, 35.08], [-1.92, 0.96, 46.69], [-7.83, -2.11, 46.24], [-0.44, 2.5, 44.67], [-0.44, 5.57, 44.7], [-7.83, -2.11, 43.11], [-1.92, 0.96, 43.05], [-0.45, 5.57, 41.5], [-0.44, 2.5, 41.48], [-1.92, 0.97, 39.88], [-7.84, -2.11, 39.86], [-0.44, 2.5, 38.21], [-0.44, 5.56, 38.28], [-7.85, -2.12, 36.6], [-1.93, 0.92, 36.6], [-0.5, 5.5, 34.61], [-0.53, 2.55, 35.15], [-7.83, 0.96, 46.69], [-4.87, 0.96, 46.24], [-6.35, 2.5, 44.67], [-6.35, -0.57, 44.7], [-4.88, 0.96, 43.11], [-7.83, 0.96, 43.05], [-6.36, -0.57, 41.5], [-6.35, 2.5, 41.48], [-7.83, 0.96, 39.88], [-4.88, 0.96, 39.86], [-6.37, 2.5, 38.23], [-6.37, -0.59, 38.28], [-4.89, 0.93, 36.68], [-7.83, 0.96, 36.59], [-6.3, -0.6, 34.66], [-6.31, 2.48, 35.14]], "largest_force_eV_per_A": 0.025}, "run_times": ["structure search with the learned potential PET-MAD and D3 (108 atoms): 126 s on 16 vCPUs (AMD EPYC).", "r²SCAN+rVV10 potentials and edges of a bulk crystal in our DFT code (6 atoms): 4 s on 16 vCPUs (AMD EPYC).", "HSE06 band edges of a bulk crystal in our DFT code (6 atoms): 31 s on 16 vCPUs (Intel Xeon).", "r²SCAN+rVV10 relaxation of a slab in our DFT code, 3 runs (48 to 108 atoms): 47 to 429 s each on 16 vCPUs (AMD EPYC).", "r²SCAN+rVV10 single point of a slab in our DFT code, 3 runs (48 to 108 atoms): 34 to 253 s each on 16 vCPUs (AMD EPYC, Intel Xeon)."]}